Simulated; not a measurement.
{"formula": "Ag2B2Se3S", "space_group": "C2", "property": "surface energy and band edges", "of": {"face": "(1 1 0)", "terminations": ["Ag, with Se at 0.41 Å beneath it as cut", "Se, with B at 0.20 Å beneath it as cut"]}, "method": {"name": "r²SCAN on a slab", "program": "dft"}, "notes": ["The cut breaks 10.0 Ag–Se (2.67 to 2.70 Å) and 3.3 B–Se (2.10 Å) bonds per nm², for the two new faces together.", "The slab's two sides differ, so its energy and stress are their means, and any pair of numbers is in the order of the terminations.", "The slab is bare and stoichiometric. A learned potential (PET-OMat) chose its cut.", "The remaining notes are on the crystal's structure and ground state.", "r²SCAN puts Cu's and Ag's filled d levels too high, so such a compound's gap is typically 0.6 to 1.1 eV too narrow, and can close."], "caution": "Some of these results are doubtful; see the notes after them.", "values": {"mean_surface_energy_J_per_m2": null, "ionisation_energy_eV": null, "electron_affinity_eV": null}, "structure": {"cell": {"a": 10.327, "b": 5.816, "c": 5.63, "beta": 120.14}, "sites": [["Ag", "4c", 0.1112, 0, 0.8799], ["B", "4c", 0.1215, 0.4686, 0.3835], ["Se", "2a", 0, 0.6316, 0], ["Se", "4c", 0.2601, 0.2323, 0.3364], ["S", "2b", 0, 0.3084, 0.5]], "relaxed_in": "r²SCAN", "starting_structure": "a guess, made by putting other elements into a known structure and scaling its cell", "slab": {"atoms": 40, "thickness_A": 24.4, "surface_cell": {"a": 5.63, "b": 5.93, "gamma": 115.9}}}, "ground_state": {"method": "r²SCAN", "program": "dft", "energy_above_hull_meV_per_atom": 64, "magnetic_order": "none"}, "notes_on_the_results": {"notes": ["As cut, the slab has an electric field inside, from a polar cut or from charge that passes between its sides, and it wasn't relaxed. Another termination of this face needn't have one. Such a field tilts a slab's levels, and makes its energy depend on its thickness. So its figures are unreliable, and none is given as a value.", "The remaining notes are on the crystal's structure and ground state.", "The crystal's relaxation moved far from the starting structure."], "on_the_method": {"known_error": "None applies, since it gives no value."}}, "run_times": {"this_property": ["The learned potential PET-OMat, first guess at the structure, which DFT may not use (8 atoms): 8 s on 4 vCPUs (AMD EPYC).", "The learned potential PET-OMat, screening and relaxations of candidate slabs, 5 runs (at most 128 atoms): from 90 s (1 face) to 6.8 min (14 faces) on 16 vCPUs (AMD EPYC), summing to 14 min.", "r²SCAN single point, 16 runs (cell with vacuum): from 14 s (24 atoms, 16 k-points) to 57 s (80 atoms, 8 k-points) on 16 vCPUs (AMD EPYC), summing to 8.1 min.", "r²SCAN single point, 7 runs: from 10 s (8 atoms, 80 k-points) to 25 s (24 atoms, 9 k-points, cell with vacuum) on 4 vCPUs (AMD EPYC), summing to 1.9 min.", "r²SCAN relaxation in a fixed cell, 8 runs (cell with vacuum): from 16 s (24 atoms, 9 k-points, 6 steps) to 94 s (72 atoms, 6 k-points, 7 steps) on 16 vCPUs (AMD EPYC), summing to 7.0 min.", "r²SCAN single point with band energies, 4 runs (cell with vacuum): from 60 s (40 atoms, 16 k-points, bands at 38 k-points) to 3.2 min (80 atoms, 8 k-points, bands at 18 k-points) on 16 vCPUs (AMD EPYC), summing to 9.4 min.", "r²SCAN single point with band energies, 2 runs (8 atoms, bands at 1 k-point): 8 s (4×4×4 k-mesh) and 8 s (48 k-points) on 4 vCPUs (AMD EPYC).", "HSE06 single point with band energies (8 atoms, 4×4×4 k-mesh, bands at 2 k-points): 22 s on 16 vCPUs (AMD EPYC).", "HSE06 single point, 3 runs (cell with vacuum): from 42 s (24 atoms, 9 k-points) to 2.6 min (48 atoms, 6 k-points) on 16 vCPUs (AMD EPYC), summing to 5.0 min.", "Together these used 12 vCPU-hours.", "These runs were for 8 cuts of its faces together."]}}